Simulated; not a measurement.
{"material": "Fm-3m MgO(100) on F-43m AlSb(110)", "family": "junctions of semiconductors and insulators", "design": {"substrate": "AlSb", "film": "MgO", "fit": 1}, "method": "One abrupt interface between two stoichiometric slabs in vacuum, at 0 K, with the film strained to the substrate. Indices are on the axes of each space group's standard setting. Each crystal was relaxed beforehand in r²SCAN+rVV10 in VASP. The learned potential PET-MAD ranked its faces and endings, and with D3 chose the arrangement, and but for magnetic metals and some other magnets set the film's thinning and inner displacements and each slab's far face, which DFT holds as they are. r²SCAN+rVV10 in our DFT code (PAW, 480 eV, dipole correction) relaxed up to 6 Å on each side of the interface, and the same atoms of each slab alone, for up to three pairs of endings. The values are those of the pair with the highest work of separation less the cost of its two cuts, which is the potential's less what the bare slabs gain in DFT. Band edges are those of the unstrained bulk crystals in HSE06, plus any spin–orbit shift from r²SCAN in VASP, lined up by the atoms' potentials in each slab's middle, and followed to the interface along any field there.", "check_against_measurements": {"summary": "The valence offsets were compared with published measurements on 103 pairs, whatever face was measured, and the conduction offsets on 40, many of them derived from measured gaps. They were 0.91 and 0.93 eV off (root mean square). Half of the valence offsets were within 0.38 eV, but 19 missed by over 1 eV, and the worst by 3.9 eV. Sorted afterwards, those with a face that is said to be made neutral by a partly filled plane, or with a warning of a field, did no better than predicting no change, and those with a gap of over 6 eV were about 1.2 eV off. The work and the dipole are unchecked. About a fifth of the library was added after this comparison: most of its magnets, ordered alloys and semimetals, every crystal of over 24 atoms, and those with Pr, Nd or a noble gas.", "properties": {"valence offset": {"bar": "missed, with a mean error in a change of 0.92 eV, against a bar of 0.35 and 1.76 for predicting no change", "least_change_taken_as_resolved": "0.95 eV"}, "conduction offset": {"bar": "missed, with a mean error in a change of 0.70 eV, against a bar of 0.35 and 1.42 for predicting no change", "least_change_taken_as_resolved": "0.95 eV"}}}, "known_limit": "Our DFT code often warns that a k-mesh, which is shifted off Γ, lacks the crystal's symmetry. For 107 bulk crystals with that warning, the HSE06 gaps were within 0.1 eV of VASP's. Its effect on the slabs is untested.", "warnings": ["Nothing tests how far the two crystals would react in time, or whether this interface could be grown. Other faces, endings or oxygen contents can give very different values."], "substrate": {"formula": "AlSb", "space_group": "F-43m", "lattice_lengths_A": [6.165, 6.165, 6.165], "face": "(110)", "cells_in_the_ending": 1, "outer_planes_before_relaxing": "AlSb, AlSb at 2.2 Å", "on_the_relaxed_bare_face": "each element's outermost atom lies at a depth of 0.0 Å for Sb and 0.8 Å for Al", "hse06_gap_eV": 1.55, "r2scan_rvv10_gap_without_spin_orbit_coupling_eV": 1.45, "spin_orbit_coupling_included": true, "bare_ionisation_energy_eV": 5.07, "bare_electron_affinity_eV": 3.52}, "film": {"formula": "MgO", "space_group": "Fm-3m", "lattice_lengths_A": [4.185, 4.185, 4.185], "face": "(100)", "cells_in_the_ending": 1, "outer_planes_before_relaxing": "MgO, MgO at 2.1 Å", "on_the_relaxed_bare_face": "each element's outermost atom lies at a depth of 0.0 Å for O and 0.0 Å for Mg", "note": "The lattice lengths are the unstrained crystal's, and the bare levels the strained film's.", "hse06_gap_eV": 6.69, "r2scan_rvv10_gap_without_spin_orbit_coupling_eV": 5.78, "spin_orbit_coupling_included": false, "bare_ionisation_energy_eV": 6.35, "bare_electron_affinity_eV": -0.35}, "fit": "6 cells of MgO(100) on 2 of AlSb(110), with [011] along [001], in 53.8 Å² and 152 atoms; the film is strained by +4.2% and −1.8% in the plane and −0.5% along its normal", "values": {"valence_offset_eV": -3.38, "conduction_offset_eV": 1.76, "work_of_separation_J_per_m2": 0.44, "shortest_distance_across_A": 1.82, "interface_dipole_eV": -2.1, "alignment": "straddling (type I), with the lower conduction edge in AlSb and the higher valence edge in AlSb"}, "standard_errors": {}, "definitions": {"valence_offset_eV": "The film's valence edge less the substrate's.", "conduction_offset_eV": "The film's conduction edge less the substrate's.", "work_of_separation_J_per_m2": "The energy to part the interface into two relaxed slabs, with the film still strained.", "shortest_distance_across_A": "The shortest distance between an atom of the substrate and one of the film.", "interface_dipole_eV": "How far joining raises the film's levels against the substrate's, from where a common vacuum level puts them."}, "search": ["the learned potential PET-MAD, with D3's dispersion, relaxed 32 placings, and has a work of separation of 0.46 J/m² for this one", "AlSb ends, before relaxing and in one cell of its face, in AlSb, AlSb at 2.2 Å", "MgO ends, before relaxing and in one cell of its face, in MgO, MgO at 2.1 Å"], "other_endings": [], "bonding": "shortest distance across 1.82 Å (O–Al, the film's atom first); contacts within 1.17 times their covalent radii and 0.7 Å of both atoms' shortest: O–Al 1.9 per nm² at 1.82 Å, Mg–Sb 3.7 per nm² at 2.91 Å", "structure": {"cell_A": [[0.0, 6.165, 0.0], [-8.719, 0.0, 0.0], [0.0, 0.0, 56.0]], "symbols": "Al Sb Al Sb Al Sb Al Sb Al Sb Al Sb Al Sb Al Sb Al Sb Al Sb Al Sb Al Sb Al Sb Al Sb Al Sb Al Sb Al Sb Al Sb Al Sb Al Sb Al Sb Al Sb Mg O Mg O Mg O Mg O Mg O Mg O Mg O Mg O Mg O Mg O Mg O Mg O Mg O Mg O Mg O Mg O Mg O Mg O Mg O Mg O Mg O Mg O Mg O Mg O Mg O Mg O Mg O Mg O Mg O Mg O Mg O Mg O Mg O Mg O Mg O Mg O Mg O Mg O Mg O Mg O Mg O Mg O Mg O Mg O Mg O Mg O Mg O Mg O Mg O Mg O Mg O Mg O Mg O Mg O", "substrate_atoms": 44, "positions_from_the_learned_potential_A": [[-4.37, 0.49, 8.04], [-2.18, 1.73, 7.23], [-2.18, 3.06, 9.56], [-4.36, 4.61, 9.7], [-4.36, 0.02, 11.86], [-2.18, 1.57, 11.81], [-2.18, 3.08, 14.02], [-4.36, 4.62, 14.02], [-4.36, 0.0, 16.2], [-2.18, 1.54, 16.2], [-2.18, 3.08, 18.38], [-4.36, 4.62, 18.38], [-4.36, 0.0, 20.55], [-2.18, 1.54, 20.55], [-2.18, 3.08, 22.73], [-4.36, 4.62, 22.73], [-4.36, 6.12, 24.98], [-2.21, 1.52, 24.89], [-2.3, 3.08, 27.04], [-4.37, 4.7, 27.28], [-4.37, 0.15, 29.55], [-2.16, 1.62, 29.2], [-0.01, 0.49, 8.04], [-6.54, 1.73, 7.23], [-6.54, 3.06, 9.56], [-8.72, 4.61, 9.7], [-0.0, 0.02, 11.86], [-6.54, 1.57, 11.81], [-6.54, 3.08, 14.02], [-8.72, 4.62, 14.02], [0.0, 0.0, 16.2], [-6.54, 1.54, 16.2], [-6.54, 3.08, 18.38], [0.0, 4.62, 18.38], [-8.72, 0.0, 20.55], [-6.54, 1.54, 20.55], [-6.54, 3.08, 22.73], [-8.72, 4.62, 22.73], [-0.0, 0.02, 24.89], [-6.51, 1.52, 24.89], [-6.45, 3.08, 27.04], [-0.01, 4.46, 26.95], [-0.01, 0.35, 28.51], [-6.57, 1.61, 29.2], [-5.82, 4.69, 48.75], [-4.37, 0.07, 48.77], [-4.36, 0.07, 46.68], [-5.82, 4.69, 46.66], [-2.91, 1.61, 44.59], [-4.36, 0.07, 44.58], [-4.36, 0.07, 42.51], [-2.91, 4.69, 42.51], [-5.82, 4.69, 40.43], [-4.36, 0.07, 40.43], [-4.36, 0.07, 38.35], [-5.82, 1.61, 38.35], [-5.82, 4.69, 36.26], [-4.36, 0.07, 36.3], [-4.37, 0.07, 34.28], [-5.78, 4.72, 34.17], [-5.86, 4.64, 32.04], [-4.36, 5.98, 31.38], [-2.91, 4.69, 48.75], [-1.46, 0.07, 48.77], [-1.46, 0.07, 46.68], [-2.91, 4.69, 46.66], [-0.01, 1.61, 44.59], [-1.46, 0.07, 44.58], [-1.46, 0.07, 42.51], [-0.0, 4.69, 42.51], [-2.91, 4.69, 40.43], [-1.46, 0.07, 40.43], [-1.46, 0.07, 38.35], [-2.91, 1.61, 38.35], [-2.91, 4.69, 36.26], [-1.47, 0.07, 36.28], [-1.46, 0.08, 34.17], [-2.95, 4.72, 34.18], [-2.87, 4.64, 32.04], [-1.47, 0.06, 32.15], [-0.01, 4.69, 48.75], [-7.27, 0.07, 48.77], [-7.27, 0.07, 46.68], [-0.01, 4.69, 46.66], [-5.82, 1.61, 44.59], [-7.27, 0.07, 44.58], [-7.27, 0.07, 42.51], [-5.82, 4.69, 42.51], [-0.0, 4.69, 40.43], [-7.27, 0.07, 40.43], [-7.27, 0.07, 38.35], [-0.0, 1.61, 38.35], [-0.0, 4.71, 36.27], [-7.26, 0.07, 36.28], [-7.27, 0.08, 34.17], [-0.01, 4.71, 34.25], [-0.01, 4.71, 32.16], [-7.26, 0.06, 32.15], [-5.82, 1.61, 48.75], [-4.37, 3.15, 48.77], [-4.36, 3.15, 46.68], [-5.82, 1.61, 46.66], [-2.91, 4.69, 44.59], [-4.36, 3.15, 44.58], [-4.36, 3.15, 42.51], [-2.91, 1.61, 42.51], [-5.82, 1.61, 40.43], [-4.36, 3.15, 40.43], [-4.36, 3.15, 38.35], [-5.82, 4.69, 38.35], [-5.82, 1.62, 36.26], [-4.36, 3.15, 36.27], [-4.36, 3.14, 34.14], [-5.79, 1.58, 34.16], [-5.92, 1.7, 32.0], [-4.37, 3.1, 32.1], [-2.91, 1.61, 48.75], [-1.46, 3.15, 48.77], [-1.46, 3.15, 46.68], [-2.91, 1.61, 46.66], [-0.01, 4.69, 44.59], [-1.46, 3.15, 44.58], [-1.46, 3.15, 42.51], [-0.0, 1.61, 42.51], [-2.91, 1.61, 40.43], [-1.46, 3.15, 40.43], [-1.46, 3.15, 38.35], [-2.91, 4.69, 38.35], [-2.91, 1.62, 36.26], [-1.47, 3.15, 36.28], [-1.45, 3.16, 34.19], [-2.94, 1.58, 34.16], [-2.82, 1.7, 32.0], [-1.43, 3.2, 32.19], [-0.01, 1.61, 48.75], [-7.27, 3.15, 48.77], [-7.27, 3.15, 46.68], [-0.01, 1.61, 46.66], [-5.82, 4.69, 44.59], [-7.27, 3.15, 44.58], [-7.27, 3.15, 42.51], [-5.82, 1.61, 42.51], [-0.0, 1.61, 40.43], [-7.27, 3.15, 40.43], [-7.27, 3.15, 38.35], [-0.0, 4.69, 38.35], [-0.0, 1.61, 36.26], [-7.26, 3.15, 36.27], [-7.28, 3.16, 34.19], [-0.01, 1.62, 34.22], [-0.01, 1.63, 32.04], [-7.3, 3.2, 32.19]], "relaxed_positions_A": [[-4.37, 0.49, 8.04], [-2.18, 1.73, 7.23], [-2.18, 3.06, 9.56], [-4.36, 4.61, 9.7], [-4.36, 0.02, 11.86], [-2.18, 1.57, 11.81], [-2.18, 3.08, 14.02], [-4.36, 4.62, 14.02], [-4.36, 0.0, 16.2], [-2.18, 1.54, 16.2], [-2.18, 3.08, 18.38], [-4.36, 4.62, 18.38], [-4.36, 0.0, 20.55], [-2.18, 1.54, 20.55], [-2.18, 3.08, 22.73], [-4.36, 4.62, 22.73], [-4.36, 6.12, 24.98], [-2.21, 1.53, 24.88], [-2.28, 3.08, 27.03], [-4.36, 4.71, 27.28], [-4.36, 0.15, 29.55], [-2.18, 1.63, 29.21], [-0.01, 0.49, 8.04], [-6.54, 1.73, 7.23], [-6.54, 3.06, 9.56], [-8.72, 4.61, 9.7], [-0.0, 0.02, 11.86], [-6.54, 1.57, 11.81], [-6.54, 3.08, 14.02], [-8.72, 4.62, 14.02], [0.0, 0.0, 16.2], [-6.54, 1.54, 16.2], [-6.54, 3.08, 18.38], [0.0, 4.62, 18.38], [-8.72, 0.0, 20.55], [-6.54, 1.54, 20.55], [-6.54, 3.08, 22.73], [-8.72, 4.62, 22.73], [-0.0, 0.02, 24.89], [-6.52, 1.53, 24.88], [-6.44, 3.08, 27.03], [-0.0, 4.49, 26.99], [-0.0, 0.35, 28.62], [-6.55, 1.64, 29.21], [-5.82, 4.7, 48.79], [-4.37, 0.07, 48.81], [-4.37, 0.08, 46.72], [-5.82, 4.7, 46.7], [-2.91, 1.62, 44.64], [-4.37, 0.07, 44.63], [-4.36, 0.08, 42.56], [-2.91, 4.7, 42.56], [-5.82, 4.7, 40.48], [-4.36, 0.08, 40.48], [-4.36, 0.08, 38.39], [-5.82, 1.62, 38.39], [-5.82, 4.69, 36.31], [-4.36, 0.07, 36.33], [-4.36, 0.07, 34.33], [-5.78, 4.73, 34.19], [-5.86, 4.63, 32.07], [-4.36, 5.94, 31.34], [-2.91, 4.7, 48.79], [-1.46, 0.07, 48.81], [-1.46, 0.08, 46.72], [-2.91, 4.7, 46.7], [-0.01, 1.62, 44.64], [-1.46, 0.07, 44.63], [-1.46, 0.08, 42.56], [-0.01, 4.7, 42.56], [-2.91, 4.7, 40.48], [-1.46, 0.08, 40.48], [-1.46, 0.08, 38.39], [-2.91, 1.62, 38.39], [-2.91, 4.69, 36.31], [-1.47, 0.08, 36.31], [-1.46, 0.08, 34.2], [-2.95, 4.73, 34.19], [-2.87, 4.63, 32.07], [-1.47, 0.06, 32.16], [-0.01, 4.7, 48.79], [-7.27, 0.07, 48.81], [-7.27, 0.08, 46.72], [-0.01, 4.7, 46.7], [-5.82, 1.62, 44.64], [-7.27, 0.07, 44.63], [-7.27, 0.08, 42.56], [-5.82, 4.7, 42.56], [-0.01, 4.7, 40.48], [-7.27, 0.08, 40.48], [-7.27, 0.08, 38.39], [-0.01, 1.62, 38.39], [-0.01, 4.71, 36.31], [-7.26, 0.08, 36.31], [-7.27, 0.08, 34.2], [-0.01, 4.71, 34.27], [-0.01, 4.71, 32.2], [-7.26, 0.06, 32.16], [-5.82, 1.62, 48.79], [-4.37, 3.16, 48.81], [-4.37, 3.16, 46.72], [-5.82, 1.62, 46.7], [-2.91, 4.7, 44.64], [-4.37, 3.16, 44.63], [-4.36, 3.16, 42.56], [-2.91, 1.62, 42.56], [-5.82, 1.62, 40.48], [-4.36, 3.16, 40.48], [-4.36, 3.16, 38.39], [-5.82, 4.7, 38.39], [-5.82, 1.62, 36.31], [-4.36, 3.15, 36.3], [-4.36, 3.14, 34.18], [-5.79, 1.58, 34.19], [-5.92, 1.71, 32.05], [-4.36, 3.09, 32.13], [-2.91, 1.62, 48.79], [-1.46, 3.16, 48.81], [-1.46, 3.16, 46.72], [-2.91, 1.62, 46.7], [-0.01, 4.7, 44.64], [-1.46, 3.16, 44.63], [-1.46, 3.16, 42.56], [-0.01, 1.62, 42.56], [-2.91, 1.62, 40.48], [-1.46, 3.16, 40.48], [-1.46, 3.16, 38.39], [-2.91, 4.7, 38.39], [-2.91, 1.62, 36.31], [-1.47, 3.16, 36.3], [-1.45, 3.16, 34.23], [-2.94, 1.58, 34.19], [-2.81, 1.71, 32.05], [-1.43, 3.2, 32.21], [-0.01, 1.62, 48.79], [-7.27, 3.16, 48.81], [-7.27, 3.16, 46.72], [-0.01, 1.62, 46.7], [-5.82, 4.7, 44.64], [-7.27, 3.16, 44.63], [-7.27, 3.16, 42.56], [-5.82, 1.62, 42.56], [-0.01, 1.62, 40.48], [-7.27, 3.16, 40.48], [-7.27, 3.16, 38.39], [-0.01, 4.7, 38.39], [-0.01, 1.61, 36.3], [-7.26, 3.16, 36.3], [-7.28, 3.16, 34.23], [-0.01, 1.62, 34.24], [-0.01, 1.64, 32.1], [-7.3, 3.2, 32.21]], "largest_force_eV_per_A": 0.046}, "run_times": ["structure search with the learned potential PET-MAD and D3 (152 atoms): 279 s on 16 vCPUs (Intel Xeon).", "r²SCAN+rVV10 potentials and edges of a bulk crystal in our DFT code, 2 runs (2 atoms): 6 to 8 s each on 16 vCPUs (AMD EPYC, Intel Xeon).", "HSE06 band edges of a bulk crystal in our DFT code, 2 runs (2 atoms): 4 to 15 s each on 16 vCPUs (AMD EPYC).", "r²SCAN+rVV10 relaxation of a slab in our DFT code, 3 runs (44 to 152 atoms): 21 to 540 s each on 16 vCPUs (AMD EPYC, Intel Xeon).", "r²SCAN+rVV10 single point of a slab in our DFT code, 3 runs (44 to 152 atoms): 38 to 337 s each on 16 vCPUs (AMD EPYC, Intel Xeon)."]}